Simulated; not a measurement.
{"material": "Fd-3m Pd₁₃Te₃(100) on I4/mmm Sr₂ZnN₂(001)", "family": "metals on semiconductors and insulators", "design": {"substrate": "Sr2ZnN2", "film": "Pd13Te3", "fit": 1}, "method": "One abrupt interface between two stoichiometric slabs in vacuum, at 0 K, with the film strained to the substrate. Indices are on the axes of each space group's standard setting. Each crystal was relaxed beforehand in r²SCAN+rVV10 in VASP. The learned potential PET-MAD ranked its faces and endings, and with D3 chose the arrangement, and but for magnetic metals and some other magnets set the film's thinning and inner displacements and each slab's far face, which DFT holds as they are. r²SCAN+rVV10 in our DFT code (PAW, 480 eV, dipole correction) relaxed up to 6 Å on each side of the interface, and the same atoms of each slab alone, for up to three pairs of endings. The values are those of the pair with the highest work of separation less the cost of its two cuts, which is the potential's less what the bare slabs gain in DFT. Band edges are those of the unstrained bulk crystals in HSE06, plus any spin–orbit shift from r²SCAN in VASP, lined up by the atoms' potentials in each slab's middle, and followed to the interface along any field there.", "check_against_measurements": {"summary": "The barriers were compared with published measurements on 249 pairs, whatever face was measured and with a pair's two barriers related by its measured gap, and were 0.45 eV off for electrons and 0.53 for holes (root mean square), with the largest misses on wide gaps. Their differences between two substrates under one metal beat predicting none, though for electrons only narrowly without the gaps of over 5 eV, but those between two metals on one substrate didn't: they were 0.44 eV off against 0.38, though 70% of those measured at 0.2 eV or more had the right sign. The works were compared with those of 62 pairs, mostly from liquid drops on ceramics or glass and then raised by 28% (the median by which the solid metals' calculated surface energies exceed their liquids' measured surface tensions), and were 0.76 J/m² too high on average, most of all on nitrides, SiC and diamond, and their differences were worse than predicting none (1.04 against 0.54 J/m²). The dipole is unchecked. Where two metals' barriers were calculated to differ by 0.65 eV or more, the measured difference was typically a third of that, so a ranking of metals is the calculation's, and may not hold in real contacts. The 25 electron barriers that were calculated at 0.6 eV or less, with 1.5 eV or more for holes, were 0.5 eV too low on average. About a fifth of the library was added after this comparison: most of its magnets, ordered alloys and semimetals, every crystal of over 24 atoms, and those with Pr, Nd or a noble gas. Eleven electron barriers with those metals, seven of them Cr's, were then 0.77 eV off, or 0.43 without Cr on BN, which was 2.2 eV too low. Three more were stopped unfinished.", "properties": {"electron barrier": {"bar": "missed, with an error in a change of substrate of 0.63 eV, against a bar of 0.40 and 1.31 for predicting no change", "least_change_taken_as_resolved": "0.65 eV"}, "hole barrier": {"bar": "missed, with an error in a change of substrate of 0.80 eV, against a bar of 0.40 and 1.71 for predicting no change", "least_change_taken_as_resolved": "0.8 eV"}}, "failed": {"a barrier's change between two metals on one substrate": "an error of 0.44 eV, against a bar of 0.40 and 0.38 for predicting no change", "work of separation": "an error in a change of 1.04 J/m², against a bar of 0.45 and 0.54 for predicting no change"}}, "known_limit": "Against measurements of liquid metals on crystals with a gap, this method's works of separation did worse than predicting no change. They are those of ideal, clean faces, and can be many times the measured ones, above all on diamond, SiC and nitrides. Our DFT code often warns that a k-mesh, which is shifted off Γ, lacks the crystal's symmetry. For 107 bulk crystals with that warning, the HSE06 gaps were within 0.1 eV of VASP's. Its effect on the slabs is untested.", "warnings": ["Only those faces of Pd₁₃Te₃ that have small cells were tried, so it may have one of lower energy.", "Nothing tests how far the two crystals would react in time, or whether this interface could be grown. Other faces, endings or oxygen contents can give very different values."], "caution": "Some of these results are doubtful; see the notes after them.", "substrate": {"formula": "Sr2ZnN2", "space_group": "I4/mmm", "lattice_lengths_A": [3.841, 3.841, 12.784], "face": "(001)", "cells_in_the_ending": 1, "outer_planes_before_relaxing": "SrN, Zn at 2.0 Å", "on_the_relaxed_bare_face": "each element's outermost atom lies at a depth of 0.0 Å for Sr, 0.2 Å for N and 2.1 Å for Zn", "hse06_gap_eV": 1.62, "r2scan_rvv10_gap_without_spin_orbit_coupling_eV": 1.08, "spin_orbit_coupling_included": true, "bare_ionisation_energy_eV": 2.22, "bare_electron_affinity_eV": 0.6}, "film": {"formula": "Pd13Te3", "space_group": "Fd-3m", "lattice_lengths_A": [12.745, 12.745, 12.745], "face": "(100)", "cells_in_the_ending": 1, "outer_planes_before_relaxing": "Pd₆Te, Pd at 0.3 Å, Pd₆Te₂ at 1.8 Å", "on_the_relaxed_bare_face": "each element's outermost atom lies at a depth of 0.0 Å for Te and 0.4 Å for Pd", "note": "The lattice lengths are the unstrained crystal's, and the bare levels the strained film's.", "bare_work_function_eV": 4.82}, "fit": "1 cell of Pd₁₃Te₃(100) on 5 of Sr₂ZnN₂(001), with [01-1] along [2-10], in 73.8 Å² and 164 atoms; the film is strained by −4.7% and −4.7% in the plane and +8.7% along its normal", "values": {"electron_barrier_eV": 1.09, "hole_barrier_eV": 0.53, "work_of_separation_J_per_m2": 1.55, "shortest_distance_across_A": 2.06, "interface_dipole_eV": 3.13}, "standard_errors": {}, "definitions": {"electron_barrier_eV": "The substrate's conduction edge less the Fermi level.", "hole_barrier_eV": "The Fermi level less the substrate's valence edge.", "work_of_separation_J_per_m2": "The energy to part the interface into two relaxed slabs, with the film still strained.", "shortest_distance_across_A": "The shortest distance between an atom of the substrate and one of the film.", "interface_dipole_eV": "How far joining raises the film's levels against the substrate's, from where a common vacuum level puts them."}, "search": ["the learned potential PET-MAD, with D3's dispersion, relaxed 32 placings of 3 pairs of endings, and has a work of separation of 1.66 J/m² for this one", "Sr₂ZnN₂ ends, before relaxing and in one cell of its face, in SrN, Zn at 2.0 Å", "Pd₁₃Te₃ ends, before relaxing and in one cell of its face, in Pd₆Te, Pd at 0.3 Å, Pd₆Te₂ at 1.8 Å"], "other_endings": ["in the same DFT with Pd₁₃Te₃ ending in Pd₃Te, Pd₆Te at 1.6 Å, Pd at 1.8 Å (the cut goes through a plane of Pd₆Te₂, and leaves it partly filled, with Pd₃Te), which ranks 0.18 J/m² behind: electron barrier 1.02 eV, hole barrier 0.60 eV, dipole +3.09 eV and work of separation 1.40 J/m², with a bare work function of 4.70 eV for Pd₁₃Te₃ and Pd–N nearest across (its joined cell's furthest atom, of Pd, moved 1.16 Å; less sure, for states deep in a bare slab's gap)", "in the same DFT with Pd₁₃Te₃ ending in Pd₃Te, Pd₆Te at 1.7 Å, Pd at 1.9 Å (the cut goes through a plane of Pd₆Te₂, and leaves it partly filled, with Pd₃Te), which ranks 0.21 J/m² behind: electron barrier 1.21 eV, hole barrier 0.41 eV, dipole +2.96 eV and work of separation 1.37 J/m², with a bare work function of 4.77 eV for Pd₁₃Te₃ and Pd–N nearest across (its joined cell's furthest atom, of Pd, moved 1.02 Å; less sure, for charge in r²SCAN's own bands and states deep in a bare slab's gap)"], "bonding": "shortest distance across 2.06 Å (Pd–N, the film's atom first); contacts within 1.17 times their covalent radii and 0.7 Å of both atoms' shortest: Pd–N 5.4 per nm² at 2.06–2.08 Å, Pd–Sr 8.1 per nm² at 2.94–3.70 Å, Te–Sr 1.4 per nm² at 3.36 Å", "structure": {"cell_A": [[3.841, 7.682, 0.0], [-7.682, 3.841, 0.0], [0.0, 0.0, 51.2]], "symbols": "Sr N Zn N Sr Sr N Zn N Sr Sr N Zn N Sr Sr N Zn N Sr Sr N Zn N Sr Sr N Zn N Sr Sr N Zn N Sr Sr N Zn N Sr Sr N Zn N Sr Sr N Zn N Sr Sr N Zn N Sr Sr N Zn N Sr Sr N Zn N Sr Sr N Zn N Sr Sr N Zn N Sr Sr N Zn N Sr Sr N Zn N Sr Sr N Zn N Sr Sr N Zn N Sr Sr N Zn N Sr Pd Pd Pd Pd Te Te Pd Pd Pd Pd Pd Pd Pd Pd Te Pd Pd Pd Pd Pd Te Te Pd Pd Pd Pd Pd Pd Pd Pd Te Pd Pd Pd Pd Pd Te Te Pd Pd Pd Pd Pd Pd Pd Pd Te Pd Pd Pd Pd Pd Te Te Pd Pd Pd Pd Pd Pd Pd Pd Te Pd", "substrate_atoms": 100, "positions_from_the_learned_potential_A": [[0.01, 7.68, 6.66], [-1.92, 5.76, 6.95], [-1.92, 5.76, 8.77], [-1.92, 5.76, 10.6], [-0.0, 7.68, 10.78], [-1.92, 5.76, 13.12], [-0.0, 7.68, 13.32], [-0.0, 7.68, 15.14], [-0.0, 7.68, 16.97], [-1.92, 5.76, 17.17], [-0.0, 7.68, 19.51], [-1.92, 5.76, 19.71], [-1.92, 5.76, 21.54], [-1.92, 5.76, 23.36], [-0.0, 7.68, 23.56], [-1.93, 5.76, 25.9], [-0.0, 7.68, 26.15], [-3.96, 3.81, 27.95], [-3.94, 3.77, 29.76], [-2.05, 5.74, 30.08], [-3.84, 3.84, 6.66], [-1.92, 9.6, 6.95], [-1.92, 9.6, 8.77], [-1.92, 9.6, 10.6], [-3.85, 3.84, 10.78], [-1.92, 9.6, 13.12], [-3.84, 3.84, 13.32], [-3.84, 3.84, 15.14], [-3.84, 3.84, 16.97], [-1.92, 9.6, 17.17], [-3.84, 3.84, 19.51], [-1.92, 9.6, 19.71], [-1.92, 9.6, 21.54], [-1.92, 9.6, 23.36], [-3.84, 3.84, 23.56], [-1.91, 9.59, 25.91], [-3.84, 3.84, 26.14], [-3.81, 7.69, 27.76], [-3.81, 7.68, 29.53], [-1.88, 9.32, 30.21], [-3.84, 7.68, 6.66], [-5.76, 5.76, 6.95], [-5.76, 5.76, 8.77], [-5.76, 5.76, 10.6], [-3.85, 7.68, 10.78], [-5.76, 5.76, 13.12], [-3.84, 7.68, 13.32], [-3.84, 7.68, 15.14], [-3.84, 7.68, 16.97], [-5.76, 5.76, 17.17], [-3.84, 7.68, 19.51], [-5.76, 5.76, 19.71], [-5.76, 5.76, 21.54], [-5.76, 5.76, 23.36], [-3.84, 7.68, 23.56], [-5.76, 5.76, 25.88], [-3.85, 7.68, 25.96], [-3.77, 11.49, 27.94], [-0.02, 0.04, 29.75], [-5.81, 5.91, 29.81], [-7.68, 3.84, 6.66], [1.92, 5.76, 6.95], [1.92, 5.76, 8.77], [1.92, 5.76, 10.6], [3.84, 7.68, 10.78], [1.92, 5.76, 13.12], [3.84, 7.68, 13.32], [3.84, 7.68, 15.14], [3.84, 7.68, 16.97], [1.92, 5.76, 17.17], [3.84, 7.68, 19.51], [1.92, 5.76, 19.71], [1.92, 5.76, 21.54], [1.92, 5.76, 23.36], [3.84, 7.68, 23.56], [1.93, 5.76, 25.9], [-3.84, 11.52, 26.13], [-0.03, 3.94, 27.87], [-0.06, 3.92, 29.67], [2.14, 5.72, 30.11], [0.01, 3.84, 6.66], [-1.92, 1.92, 6.95], [-1.92, 1.92, 8.77], [-1.92, 1.92, 10.6], [-0.0, 3.84, 10.78], [-1.92, 1.92, 13.12], [-0.0, 3.84, 13.32], [-0.0, 3.84, 15.14], [-0.0, 3.84, 16.97], [-1.92, 1.92, 17.17], [-0.0, 3.84, 19.51], [-1.92, 1.92, 19.71], [-1.92, 1.92, 21.54], [-1.92, 1.92, 23.36], [-0.0, 3.84, 23.56], [-1.92, 1.91, 25.94], [-0.0, 3.84, 26.07], [0.04, 7.61, 27.96], [0.04, 7.62, 29.78], [-1.98, 1.98, 30.14], [-2.46, 9.02, 44.54], [-4.17, 5.6, 44.54], [-5.18, 8.24, 44.37], [-1.45, 6.38, 44.37], [-3.25, 2.49, 44.51], [-7.22, 4.46, 44.51], [-0.41, 3.52, 44.43], [1.47, 7.26, 44.43], [-1.39, 1.55, 42.83], [-5.23, 3.47, 42.83], [-0.46, 8.42, 42.77], [-6.17, 6.2, 42.77], [-2.49, 4.37, 42.77], [-4.14, 10.25, 42.77], [0.53, 5.39, 42.97], [-3.31, 7.31, 42.58], [-1.18, 6.25, 41.19], [2.23, 4.53, 41.19], [1.49, 7.31, 41.04], [-0.43, 3.47, 41.04], [-4.28, 5.37, 41.05], [-2.34, 9.25, 41.05], [-7.29, 4.5, 40.95], [-3.18, 2.44, 40.95], [-5.23, 3.47, 39.42], [-3.31, 7.31, 39.34], [-4.23, 10.05, 39.34], [-2.4, 4.57, 39.34], [-6.05, 6.39, 39.34], [-0.58, 8.22, 39.34], [-1.39, 1.55, 39.34], [0.53, 5.39, 39.22], [-0.5, 3.31, 37.72], [1.56, 7.47, 37.71], [-3.29, 2.52, 37.67], [-7.18, 4.43, 37.57], [-5.18, 8.24, 37.62], [-1.49, 6.38, 37.62], [-2.35, 9.4, 37.5], [-4.4, 5.15, 37.39], [-3.32, 7.38, 35.78], [0.5, 5.45, 36.1], [-6.2, 6.5, 35.89], [-0.44, 8.15, 35.91], [-4.47, 10.1, 35.87], [-2.17, 4.49, 35.89], [-4.96, 3.06, 35.68], [-1.47, 1.6, 35.75], [-6.94, 4.21, 34.48], [-0.07, 9.62, 33.49], [-4.26, 5.17, 34.36], [-2.77, 9.35, 33.65], [1.37, 7.32, 34.16], [-0.25, 3.66, 34.25], [-1.34, 6.52, 33.89], [2.17, 4.82, 33.69], [0.07, 4.2, 31.68], [-1.2, 1.56, 32.93], [-2.34, 4.12, 32.88], [-7.25, 3.72, 31.72], [0.29, 7.4, 31.81], [-6.13, 6.08, 32.72], [-3.6, 7.09, 32.72], [-4.59, 3.97, 31.72]], "relaxed_positions_A": [[0.01, 7.68, 6.66], [-1.92, 5.76, 6.95], [-1.92, 5.76, 8.77], [-1.92, 5.76, 10.6], [-0.0, 7.68, 10.78], [-1.92, 5.76, 13.12], [0.0, 7.68, 13.32], [0.0, 7.68, 15.14], [0.0, 7.68, 16.97], [-1.92, 5.76, 17.17], [0.0, 7.68, 19.51], [-1.92, 5.76, 19.71], [-1.92, 5.76, 21.54], [-1.92, 5.76, 23.36], [0.0, 7.68, 23.56], [-1.93, 5.77, 25.9], [0.01, 7.68, 26.14], [-3.97, 3.82, 27.95], [-3.92, 3.74, 29.77], [-2.05, 5.73, 30.09], [-3.84, 3.84, 6.66], [-1.92, 9.6, 6.95], [-1.92, 9.6, 8.77], [-1.92, 9.6, 10.6], [-3.85, 3.84, 10.78], [-1.92, 9.6, 13.12], [-3.84, 3.84, 13.32], [-3.84, 3.84, 15.14], [-3.84, 3.84, 16.97], [-1.92, 9.6, 17.17], [-3.84, 3.84, 19.51], [-1.92, 9.6, 19.71], [-1.92, 9.6, 21.54], [-1.92, 9.6, 23.36], [-3.84, 3.84, 23.56], [-1.92, 9.58, 25.91], [-3.85, 3.84, 26.14], [-3.83, 7.68, 27.78], [-3.86, 7.66, 29.56], [-1.92, 9.34, 30.18], [-3.84, 7.68, 6.66], [-5.76, 5.76, 6.95], [-5.76, 5.76, 8.77], [-5.76, 5.76, 10.6], [-3.85, 7.68, 10.78], [-5.76, 5.76, 13.12], [-3.84, 7.68, 13.32], [-3.84, 7.68, 15.14], [-3.84, 7.68, 16.97], [-5.76, 5.76, 17.17], [-3.84, 7.68, 19.51], [-5.76, 5.76, 19.71], [-5.76, 5.76, 21.54], [-5.76, 5.76, 23.36], [-3.84, 7.68, 23.56], [-5.77, 5.77, 25.88], [-3.84, 7.68, 25.97], [-3.77, 11.49, 27.94], [-0.08, -0.01, 29.75], [-5.84, 5.89, 29.84], [-7.68, 3.84, 6.66], [1.92, 5.76, 6.95], [1.92, 5.76, 8.77], [1.92, 5.76, 10.6], [3.84, 7.68, 10.78], [1.92, 5.76, 13.12], [3.84, 7.68, 13.32], [3.84, 7.68, 15.14], [3.84, 7.68, 16.97], [1.92, 5.76, 17.17], [3.84, 7.68, 19.51], [1.92, 5.76, 19.71], [1.92, 5.76, 21.54], [1.92, 5.76, 23.36], [3.84, 7.68, 23.56], [1.93, 5.76, 25.9], [-3.83, 11.52, 26.12], [-0.03, 3.94, 27.86], [-0.08, 3.88, 29.65], [2.08, 5.71, 30.15], [0.01, 3.84, 6.66], [-1.92, 1.92, 6.95], [-1.92, 1.92, 8.77], [-1.92, 1.92, 10.6], [-0.0, 3.84, 10.78], [-1.92, 1.92, 13.12], [0.0, 3.84, 13.32], [0.0, 3.84, 15.14], [0.0, 3.84, 16.97], [-1.92, 1.92, 17.17], [0.0, 3.84, 19.51], [-1.92, 1.92, 19.71], [-1.92, 1.92, 21.54], [-1.92, 1.92, 23.36], [0.0, 3.84, 23.56], [-1.92, 1.92, 25.93], [-0.0, 3.84, 26.05], [0.04, 7.62, 27.96], [-0.02, 7.6, 29.78], [-1.97, 1.95, 30.09], [-2.43, 9.03, 44.58], [-4.14, 5.61, 44.59], [-5.15, 8.25, 44.42], [-1.42, 6.39, 44.42], [-3.23, 2.5, 44.56], [-7.19, 4.47, 44.56], [-0.38, 3.53, 44.48], [1.5, 7.27, 44.48], [-1.37, 1.56, 42.88], [-5.21, 3.48, 42.87], [-0.43, 8.43, 42.82], [-6.14, 6.21, 42.82], [-2.46, 4.38, 42.81], [-4.11, 10.26, 42.82], [0.55, 5.4, 43.02], [-3.29, 7.32, 42.63], [-1.15, 6.25, 41.24], [2.26, 4.54, 41.24], [1.51, 7.32, 41.09], [-0.4, 3.48, 41.09], [-4.26, 5.38, 41.1], [-2.32, 9.26, 41.1], [-7.26, 4.51, 41.0], [-3.15, 2.45, 41.0], [-5.21, 3.48, 39.47], [-3.29, 7.32, 39.39], [-4.2, 10.06, 39.39], [-2.37, 4.58, 39.39], [-6.03, 6.4, 39.38], [-0.55, 8.23, 39.38], [-1.37, 1.56, 39.39], [0.56, 5.4, 39.27], [-0.48, 3.32, 37.76], [1.59, 7.48, 37.76], [-3.26, 2.53, 37.69], [-7.15, 4.43, 37.58], [-5.16, 8.24, 37.67], [-1.48, 6.39, 37.65], [-2.31, 9.41, 37.57], [-4.38, 5.15, 37.43], [-3.3, 7.41, 35.84], [0.51, 5.47, 36.12], [-6.17, 6.55, 35.9], [-0.4, 8.17, 35.95], [-4.46, 10.08, 35.91], [-2.14, 4.5, 35.92], [-5.0, 3.07, 35.72], [-1.43, 1.62, 35.78], [-6.96, 4.21, 34.51], [-0.11, 9.65, 33.56], [-4.26, 5.19, 34.45], [-2.79, 9.36, 33.66], [1.39, 7.35, 34.15], [-0.23, 3.66, 34.25], [-1.35, 6.53, 33.98], [2.17, 4.81, 33.74], [0.04, 4.13, 31.7], [-1.2, 1.59, 32.93], [-2.37, 4.13, 32.98], [-7.25, 3.71, 31.75], [0.24, 7.45, 31.84], [-6.1, 6.06, 32.76], [-3.6, 7.08, 32.75], [-4.58, 3.96, 31.71]], "largest_force_eV_per_A": 0.027}, "notes_on_the_results": {"warnings": ["Alone, the slab of Sr₂ZnN₂ has states deep in its gap, as a face that isn't fully reconstructed does. Its bare levels, the dipole and the work may therefore be far from a real surface's, and so may the line-up where the crystals hardly bond.", "The joined cell has rearranged, moving an atom of Pd in Pd₁₃Te₃ by 1.6 Å, and another search could end elsewhere."]}, "run_times": ["structure search with the learned potential PET-MAD and D3 (164 atoms): 393 s on 16 vCPUs (AMD EPYC).", "r²SCAN+rVV10 potentials and edges of a bulk crystal in our DFT code (5 atoms): 4 s on 16 vCPUs (AMD EPYC).", "HSE06 band edges of a bulk crystal in our DFT code (5 atoms): 6 s on 16 vCPUs (AMD EPYC).", "r²SCAN+rVV10 relaxation of a slab in our DFT code, 7 runs (64 to 164 atoms): 66 to 1,077 s each on 16 vCPUs (AMD EPYC, Intel Xeon).", "r²SCAN+rVV10 single point of a slab in our DFT code, 5 runs (64 to 164 atoms): 100 to 702 s each on 16 vCPUs (AMD EPYC).", "r²SCAN+rVV10 single point of a slab in our DFT code, 2 runs (164 atoms): 292 to 316 s each on 60 vCPUs (AMD EPYC)."]}